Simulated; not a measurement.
{"property": "how strain changes a point defect's energies", "host": "zinc-blende GaP", "formula": "GaP", "defect": "Co on a site of Ga", "symbol": "Co_Ga", "method": "Plane-wave PAW DFT, in a supercell of 256 sites with one k-point away from Γ, Gaussian smearing of 0.01 eV and no symmetry, at 0 K and without vibrations, dispersion or spin–orbit coupling. Each charge starts from its own lowest site, structure and spin, which a search of many sites, rebonded shapes and random moves had found in r²SCAN and HSE06, without strain. HSE06 relaxed the atoms to 0.005 eV/Å without strain, and to 0.01 at each strain of the series. DD-r²SCAN and r²SCAN each moved the atoms again, without strain. Each method has its own lattice and elastic constants, and its cutoff's middle is 390 eV in HSE06, 570 eV in DD-r²SCAN and 570 eV in r²SCAN. DD-r²SCAN is a dielectric-dependent global hybrid on r²SCAN, whose 10.7% of exact exchange is the inverse of r²SCAN's optical permittivity. G₀W₀ gives only the slope of the host's gap, on r²SCAN's orbitals and lattice and among 6×6×6 k-points. Each relaxed cell was searched for lower electronic states, with an open shell's net spin held. A strained one starts from the unstrained structure and magnetic order, so another form may come lower under strain. Dipoles come from the stress less the perfect supercell's, averaged over the defect's own symmetry. Charged formation energies have Kumagai and Oba's correction, with r²SCAN's static permittivity and its slope in the strain. Their dipoles take the band edge's own slope, in place of the program's estimated offset.", "known_error": "Against measurements, and as a share of their mean size, HSE06 missed the volumes of 12 dopants in Si, Ge, GaAs and diamond by 20% on average, the pressure shifts of 16 levels in Si, Ge, GaAs and InP by 19%, and the traceless dipoles of 6 defects in Si and diamond by 26%, with every clear sign right. Most of those levels' shifts are largely the band's own. No other host was checked, and so no oxide or nitride.", "definitions": "Strain and stress are positive in tension. The conventional cell's a lies along x and its b in the plane of x and y, and tensors are listed as xx, yy, zz, yz, xz and xy. The elastic dipole is minus the formation energy's slope in the strain, with the atoms' chemical potentials fixed. The relaxation volume is that energy's slope in the pressure, where 1 Å³ is 6.24 meV/GPa. It's the crystal's change of volume at a fixed number of sites. An atom's listed neighbours are only its nearest, and may leave out bonds that are over about a tenth longer. A charged defect's values depend on where its electrons go, and have the Fermi level tied to the valence band's top unless they name the conduction band. Where a strain splits either edge, dipoles and slopes take its mean, while the series takes the highest valence state and the lowest conduction one. Under biaxial strain the crystal is a film on the named plane with a free face, and under uniaxial stress a bar along the named direction with free sides, both by linear elasticity. Planes or directions that are alike in HSE06 are listed apart where another method tells them apart. They may be alike only by chance. Otherwise that method's state has less symmetry, or a slight distortion was averaged away in HSE06, and then which of them is singled out is arbitrary. Slopes are for the printed orientation under each equivalent plane or direction. The series takes at each sign the one that lowers the energy most, as if the defect could turn. Each charge is oriented and turned by itself, so the difference of two charges' printed slopes needn't be a level's.", "notes": ["In r²SCAN the dipole of the charge 0 has other axes than in HSE06, so that state has turned or taken another distortion.", "At a biaxial strain of +1% in HSE06, the charge 0 may have changed its form, as its energy is 21 meV lower than the stresses account for."], "host_crystal": {"space_group": "F-43m", "a_b_c_Å": {"HSE06": [5.465, 5.465, 5.465], "DD-r²SCAN": [5.444, 5.444, 5.444], "r²SCAN": [5.452, 5.452, 5.452]}, "volume_per_atom_Å3": {"HSE06": 20.4, "DD-r²SCAN": 20.17, "r²SCAN": 20.26}, "bulk_modulus_GPa": {"HSE06": 88, "DD-r²SCAN": 91, "r²SCAN": 88}, "elastic_constants_in_HSE06_GPa": {"C11": 142, "C12": 61, "C44": 72}, "band_gap_eV": {"HSE06": 2.27, "DD-r²SCAN": 2.35, "r²SCAN": 1.85}, "gap_under_pressure_meV_per_GPa": {"HSE06": -20.1, "DD-r²SCAN": -18.0, "r²SCAN": -19.1, "G₀W₀": -13.3}, "dipole_to_add_per_unit_charge_for_the_conduction_band_in_HSE06_eV": [-1.8, -1.8, -1.8, 0.0, 0.0, 0.0]}, "states": [{"charge": 0, "net_spin_μB": 2, "structure_in_HSE06": {"point_group_within_0.04_Å": "3m", "in_words": "One Co has 4 P at 2.32 to 2.35 Å, and lies on a site of Ga, which in the perfect crystal has 4 neighbours at a mean 2.37 Å. The largest moments, in μB, are 2.35 on Co and -0.10 on P.", "nearest_atoms_Å": ["Co 0.00 0.00 0.00", "P -1.32 -1.38 -1.32", "P 1.38 1.32 -1.32", "P -1.32 1.32 1.38", "P 1.36 -1.35 1.35"]}, "Bader_charges_and_volumes_in_HSE06": "Co +0.69 e and 14.1 Å³; the perfect host's Ga +0.97 e and 14.6 Å³; the perfect host's P -0.97 e and 26.2 Å³", "elastic_dipole_eV": {"HSE06": [-1.7, -1.7, -1.7, 2.1, -2.1, 2.1], "DD-r²SCAN": [-2.3, -2.3, -2.3, 2.2, -2.2, 2.2], "r²SCAN": [-2.0, -7.0, -2.0, 0.0, 0.0, 0.0]}, "relaxation_volume_Å3": {"HSE06": -3.0, "DD-r²SCAN": -4.1, "r²SCAN": -6.7}, "slopes_of_the_formation_energy": {"meV_per_%_of_biaxial_strain": {"(0 0 1), (1 0 0)": {"HSE06": 19, "DD-r²SCAN": 27, "r²SCAN": 73}, "(0 1 0)": {"HSE06": 19, "DD-r²SCAN": 27, "r²SCAN": -20}}, "meV_per_%_of_strain_under_uniaxial_stress": {"[1 1 0], [0 1 1]": {"HSE06": -13, "DD-r²SCAN": -9, "r²SCAN": 36}, "[1 -1 0], [0 1 -1]": {"HSE06": 31, "DD-r²SCAN": 35, "r²SCAN": 36}, "[1 0 -1]": {"HSE06": -13, "DD-r²SCAN": -9, "r²SCAN": -10}, "[1 0 1]": {"HSE06": 31, "DD-r²SCAN": 35, "r²SCAN": -10}}}}, {"charge": -1, "net_spin_μB": 3, "structure_in_HSE06": {"point_group_within_0.04_Å": "-43m", "in_words": "One Co has 4 P at 2.33 Å, and lies on a site of Ga, which in the perfect crystal has 4 neighbours at a mean 2.37 Å. The largest moments, in μB, are 2.48 on Co.", "nearest_atoms_Å": ["Co 0.00 0.00 0.00", "P -1.35 -1.35 -1.35", "P 1.35 1.35 -1.35", "P 1.35 -1.35 1.35", "P -1.35 1.35 1.35"]}, "Bader_charges_and_volumes_in_HSE06": "Co +0.72 e and 14.1 Å³", "elastic_dipole_eV": {"HSE06": [-1.3, -1.3, -1.3, 0.0, 0.0, 0.0], "DD-r²SCAN": [-1.8, -1.8, -1.8, 0.0, 0.0, 0.0], "r²SCAN": [-2.9, -2.9, -2.9, 0.0, 0.0, 0.0]}, "relaxation_volume_Å3": {"HSE06": -2.5, "DD-r²SCAN": -3.2, "r²SCAN": -5.3}, "relaxation_volume_with_the_Fermi_level_at_the_conduction_band_Å3": {"HSE06": 0.8, "DD-r²SCAN": -0.4, "r²SCAN": -2.2}, "slopes_of_the_formation_energy": {"meV_per_%_of_biaxial_strain": {"(0 0 1), (0 1 0), (1 0 0)": {"HSE06": 15, "DD-r²SCAN": 21, "r²SCAN": 33}}, "meV_per_%_of_strain_under_uniaxial_stress": {"[1 1 0], [1 -1 0], [1 0 -1], [0 1 1], [0 1 -1], [1 0 1]": {"HSE06": 8, "DD-r²SCAN": 10, "r²SCAN": 16}}}}], "levels": [{"transition": "(0/-1)", "above_the_valence_band_eV": {"HSE06": 0.11, "DD-r²SCAN": 0.21, "r²SCAN": 0.17}, "growth_of_its_distance_from_the_valence_band_meV_per_GPa": {"HSE06": 4, "DD-r²SCAN": 5, "r²SCAN": 9}, "growth_of_its_distance_from_the_conduction_band_meV_per_GPa": {"HSE06": -24, "DD-r²SCAN": -23, "r²SCAN": -28}}], "agreement_of_the_methods": "Each of the defect's volumes and slopes has 3 methods. Of the 13 that aren't close to zero, they differ on the sign of 4 (the biaxial slope for the charge 0 on (0 1 0), the uniaxial slope for the charge 0 on [1 1 0], the uniaxial slope for the charge 0 on [1 0 1] and the volume of the charge -1 at the conduction band), and their range is a median 55% of the largest size. They agree on the order of the charges' volumes.", "series_in_HSE06": {"hydrostatic_pressure": {"volume_change_%": [-1.5, 0.0, 1.5], "pressure_GPa": [1.36, 0.0, -1.27], "band_gap_eV": [2.246, 2.271, 2.295], "charge_0": {"change_in_formation_energy_meV": [-27, 0, 23], "mean_distance_from_Co_to_its_4_nearest_P_Å": [2.309, 2.325, 2.341]}, "charge_-1": {"change_in_formation_energy_meV": [-20, 0, 18], "mean_distance_from_Co_to_its_4_nearest_P_Å": [2.319, 2.334, 2.349]}, "(0/-1)_above_the_valence_band_eV": [0.117, 0.11, 0.105]}, "biaxial_strain_on_(0 0 1)_unless_another_is_named": {"strain_%": [-2.0, -1.0, 0.0, 1.0, 2.0], "stress_GPa": [-3.21, -1.55, 0.0, 1.46, 2.82], "volume_change_per_unit_strain": 1.14, "band_gap_eV": [2.046, 2.16, 2.271, 2.114, 1.959], "rise_of_the_valence_top_beyond_its_mean_slope_meV": [81, 38, 0, 71, 139], "what_spin–orbit_coupling_would_add_to_that_rise_meV": [0, 0, 0, -18, -24], "charge_0": {"change_in_formation_energy_meV": [-127, -56, 0, -31, -71], "mean_distance_from_Co_to_its_4_nearest_P_Å": [2.3, 2.312, 2.325, 2.334, 2.345]}, "charge_-1": {"change_in_formation_energy_meV": [-121, -56, 0, -58, -116], "mean_distance_from_Co_to_its_4_nearest_P_Å": [2.312, 2.323, 2.334, 2.345, 2.357]}, "(0/-1)_above_the_valence_band_eV": [0.116, 0.11, 0.11, 0.083, 0.065]}, "uniaxial_stress_along_[1 1 0]_unless_another_is_named": {"strain_%": [-1.0, 0.0, 1.0], "stress_GPa": [-1.5, 0.0, 1.44], "volume_change_per_unit_strain": 0.56, "band_gap_eV": [2.175, 2.271, 2.183], "rise_of_the_valence_top_beyond_its_mean_slope_meV": [60, 0, 34], "what_spin–orbit_coupling_would_add_to_that_rise_meV": [-17, 0, -6], "charge_0": {"direction": ["[1 -1 0]", null, "[1 1 0]"], "change_in_formation_energy_meV": [-62, 0, -14], "mean_distance_from_Co_to_its_4_nearest_P_Å": [2.318, 2.325, 2.33]}, "charge_-1": {"change_in_formation_energy_meV": [-68, 0, -28], "mean_distance_from_Co_to_its_4_nearest_P_Å": [2.329, 2.334, 2.34]}, "(0/-1)_above_the_valence_band_eV": [0.104, 0.11, 0.097]}}, "run_times": ["HSE06 relaxation and search for lower states of the perfect supercell, in the DFT code (256 atoms): 56 s on one H200.", "HSE06 relaxation and search for lower states, in the DFT code, 3 runs (256 atoms): 72 to 187 s each on one H100.", "HSE06 relaxations and searches for lower states under strain of the perfect supercell, in the DFT code, 3 runs (256 atoms): 96 to 100 s each on one H200.", "HSE06 relaxations and searches for lower states under strain of the perfect supercell, in the DFT code (256 atoms): 179 s on one H100.", "HSE06 relaxations and searches for lower states under strain, in the DFT code, 2 runs (256 atoms): 466 to 702 s each on one H100.", "DD-r²SCAN relaxation and search for lower states of the perfect supercell, in the DFT code (256 atoms): 99 s on one H200.", "DD-r²SCAN relaxation and search for lower states, in the DFT code, 2 runs (256 atoms): 121 to 177 s each on one H100.", "r²SCAN relaxation and search for lower states of the perfect supercell, in the DFT code (256 atoms): 223 s on 32 vCPUs (AMD EPYC).", "r²SCAN relaxation and search for lower states, in the DFT code, 2 runs (256 atoms): 474 to 896 s each on 32 vCPUs (AMD EPYC, Intel Xeon)."]}